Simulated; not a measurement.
{"formula": "Na4OAt2", "space_group": "I4/mmm", "property": "effective masses", "method": {"name": "r²SCAN+rVV10 without spin–orbit coupling or phonons, as the bare bands' conductivity masses, averaged over each edge's carriers at 300 K", "program": "The DFT code and BoltzTraP2 26.3.1"}, "notes": ["A carrier's mass is the harmonic mean over directions.", "The distance to the next band is the least at one k-point, among the states within 0.1 eV of the edge.", "Spin–orbit coupling on its heavy atoms can change the masses markedly.", "Spin–orbit coupling splits a degenerate valence top, and can make the holes' density-of-states mass lighter.", "The remaining notes are on the crystal's structure and ground state.", "Nearly all the compounds of At from which the hull is built are copies of like elements' compounds, so a missing competing phase is likelier than usual.", "Spin–orbit coupling, left out unless a result names it, is strong in At. In our r²SCAN tests it raised four astatides' formation energies by 0.2 eV per At atom, lowered KAtF₄'s by as much, and narrowed the astatides' gaps by up to 0.9 eV.", "The gap in r²SCAN+rVV10 is typically 20 to 30% too narrow, by our tests.", "With spin–orbit coupling a gap in r²SCAN+rVV10 is usually too narrow, so it needn't be nearer the real one than the gap without."], "caution": "Some of these results are doubtful; see the notes after them.", "values": {"electron_mass_mₑ": 0.23, "electron_density_of_states_mass_mₑ": 0.23, "effective_density_of_conduction_states_at_300_K_per_cm3": 2.7e+18, "conduction_bottom_at": "Γ", "distance_to_the_next_conduction_band_eV": 1.85, "hole_mass_mₑ": 5.3, "hole_masses_by_direction_mₑ": {"in the ab plane": 4.5, "along c": 8.0}, "hole_density_of_states_mass_mₑ": 7.2, "effective_density_of_valence_states_at_300_K_per_cm3": 4.9e+20, "valence_top_at": "Γ", "distance_to_the_next_valence_band_eV": 0.0}, "structure": {"cell": {"a": 4.677, "c": 16.244}, "sites": [["Na", "4c", 0, 0.5, 0], ["Na", "4e", 0, 0, 0.1386], ["O", "2a", 0, 0, 0], ["At", "4e", 0, 0, 0.3463]], "relaxed_in": "r²SCAN+rVV10", "starting_structure": "a guess, made by putting other elements into another crystal's structure, with its cell estimated from like compounds, by learned potentials and a fit to DFT's volumes"}, "ground_state": {"method": "r²SCAN+rVV10", "program": "dft", "energy_above_hull_meV_per_atom": 0, "magnetic_order": "none"}, "notes_on_the_results": {"notes": ["Two bands meet at the valence top, to within 5 meV."], "on_the_method": {"known_error": "We have no test on bands as narrow as its holes', whose masses depend strongly on the functional, and whose real carriers often hop as small polarons."}}, "run_times": {"this_property": ["r²SCAN+rVV10 single point with band energies, 3 runs (7 atoms, 75 k-points): from 19 s (bands at 48 k-points) to 23 s (bands at 46 k-points) on 4 vCPUs (Intel Xeon), summing to 63 s.", "r²SCAN+rVV10 single point with band energies, 3 runs (7 atoms, 75 k-points): from 9 s (bands at 167 k-points) to 18 s (bands at 320 k-points) on 16 vCPUs, summing to 37 s.", "BoltzTraP2, band interpolation and Boltzmann transport (7 atoms, 4 bands, 295 irreducible k-points): 11 s on 4 vCPUs (Intel Xeon).", "Together these used 15 vCPU-minutes."]}}